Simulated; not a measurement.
{"formula": "Sr2Eu2P2O", "space_group": "I4/mmm", "property": "plasma frequency and Fermi velocity", "method": {"name": "r²SCAN+rVV10", "program": "The DFT code and BoltzTraP2 26.3.1", "known_error": "In our tests on 28 metals, its plasma frequencies missed the measured ones by 13% in the median and were mostly too high, most of all in the magnets Fe and FeSn, at 1.7 and 2.6 times the measured."}, "notes": ["BoltzTraP2 interpolated the bands from 278 irreducible k-points. The sums over the Fermi surface are at 300 K, without spin–orbit coupling. The plasma frequency is Drude's, unscreened. All electrons are taken to have one mean free path λ, which isn't calculated. Correlations that make electrons heavier are left out.", "These are the figures of the magnetic order that is given, and can change much with that order.", "The remaining notes are on the crystal's structure and ground state.", "r²SCAN can make the volume of a compound of divalent Eu 5% too small."], "caution": "Some of these results are doubtful; see the notes after them.", "structure": {"cell": {"a": 4.711, "c": 15.777}, "sites": [["Sr", "4e", 0, 0, 0.1745], ["Eu", "4c", 0, 0.5, 0], ["P", "4e", 0, 0, 0.3682], ["O", "2a", 0, 0, 0]], "relaxed_in": "r²SCAN+rVV10", "starting_structure": "a guess, made by putting other elements into another crystal's structure, and relaxing or resizing it with learned potentials"}, "values": {"plasma_frequency_eV": 0.57, "rms_fermi_velocity_1e5_m_per_s": 2.1, "resistivity_times_mean_free_path_1e-16_ohm_m2": 353, "lowest_plasma_frequency_eV": 0.48, "highest_plasma_frequency_eV": 0.61, "resistivity_times_mean_free_path_along_best_axis_1e-16_ohm_m2": 320, "resistivity_times_mean_free_path_along_worst_axis_1e-16_ohm_m2": 446, "spin_polarisation_of_current_percent": 21}, "ground_state": {"method": "r²SCAN+rVV10", "program": "dft", "energy_above_hull_meV_per_atom": 0, "magnetic_order": "ferromagnetic", "kind_of_order_is_decided_in_this_method": false}, "notes_on_the_results": {"notes": ["The plasma frequency is 0.61 eV in the ab plane and 0.48 along c, with a root mean square of 0.57.", "The resistivity times λ is 320 × 10⁻¹⁶ Ω m² in the ab plane and 446 along c, with a harmonic mean of 353.", "The mean plasma frequency is 0.44 eV for the majority spin and 0.36 eV for the minority spin, which add in squares. In these sums the two spins have 0.06 and 0.01 states per eV and atom, with root-mean-square velocities of 1.74 and 3.83 × 10⁵ m/s. With one relaxation time, the current's spin polarisation is 21%, in favour of the majority spin.", "r²SCAN+rVV10 puts europium's filled 4f states too high, so the real crystal may be a semiconductor, with no Fermi surface.", "In this method it has few carriers, whose number rests on a slight overlap of the bands, so these figures are only rough.", "The remaining notes are on the crystal's structure and ground state.", "The magnetic order is undecided, since the lowest states are too close to rank with confidence.", "r²SCAN puts europium's filled 4f states too high, which often closes a gap, and then makes its magnetic order unreliable. In that functional the crystal's electrons nearly fill whole bands, so the real one may well be a semiconductor.", "r²SCAN+rVV10 can choose the wrong magnetic order in a metal."]}, "run_times": {"this_property": ["r²SCAN+rVV10 single point with band energies, 5 runs (7 atoms, 512 k-points, spin-polarised): from 22 s (bands at 48 k-points) to 40 s (bands at 278 k-points) on 16 vCPUs (Intel Xeon), summing to 2.4 min.", "BoltzTraP2, band interpolation and Boltzmann transport, 3 runs (7 atoms, 15 bands): from 5 s (48 irreducible k-points) to 9 s (278 irreducible k-points) on 4 vCPUs (AMD EPYC), summing to 20 s.", "Together these used 39 vCPU-minutes."]}}